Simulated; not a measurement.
{"title": "Pd dissolved in Ti₂AlN", "series": ["Guests in Ti₂AlN, between the sites", "Guests in Ti₂AlN, on the Al site", "Guests in Ti₂AlN, on the N site", "Guests in Ti₂AlN, on the Ti site", "Pd in conducting nitrides, between the sites", "Pd in conducting nitrides, on a metal's site", "Pd in conducting nitrides, on a non-metal's site"], "method": "Plane-wave PAW DFT in our DFT code, in a neutral periodic cell of the ideal crystal, of fixed size, at 0 K, with no zero-point energy or spin–orbit coupling. The learned potential PET-OMat-S 1.0 proposed starting structures, and gives none of the values. r²SCAN relaxed them with quicker settings: a 2×2×2 k-mesh, a smearing of 0.2 eV, coarser grids, larger cores for a host's late metals, and plane waves that fade out around 390 eV. r²SCAN's energies are single points at those structures, on a 6×6×5 mesh (interpolated from a coarser one) with that cutoff at 510 eV and a search for lower electronic and magnetic states, and are extrapolated from a smearing of 0.1 eV to none. PBEsol, RPBE and optB86b-vdW gave single points on the coarse mesh, with spin only where r²SCAN has moments and with those structures stretched to each one's own lattice, and take r²SCAN's correction for the mesh.", "definitions": "A solution energy is that of putting one guest atom in the crystal, and is positive where that costs energy. The guest comes from face-centred cubic Pd. A removed host atom joins its own pure element (hexagonal close-packed Ti; face-centred cubic Al; N₂ gas), so energies for different sites aren't for one equilibrium. A relaxation volume is by how much the defect would swell the crystal at a fixed shape (which the bulk modulus also assumes), from the cell's pressure. The strain energy is roughly what that swelling would take off the solution energy, and hasn't been taken off.", "known_errors": "These solution energies haven't been checked against measurements. In tests, a final mesh 1.6 times as dense moved 9 solution energies by 0.03 eV on average (0.9% of their size, and 0.06 eV at most). Cells of twice the size moved 15 solution energies by 0.05 eV on average (1.4% of their size, and 0.19 eV at most). VASP in our DFT code's place moved 9 solution energies by 0.01 eV on average (0.3% of their size, and 0.03 eV at most).", "host": {"name": "Ti₂AlN", "structure": "layered MAX phase", "space_group": "P6_3/mmc (194)", "r²SCAN lattice constants, Å": [2.977, 2.977, 13.621], "r²SCAN bulk modulus, GPa": 167, "supercell": "128 sites, at least 11.91 Å from their images", "formation energy, eV per atom": {"r²SCAN": -1.3, "PBEsol": -1.29, "RPBE": -1.07, "optB86b-vdW": -1.28}, "r²SCAN mean Bader charges, e": {"Ti": 1.36, "Al": -0.84, "N": -1.88}}, "sites": {"on the Ti site": {"solution energy, eV": {"against pure Ti": {"r²SCAN": 2.08, "PBEsol": 2.18, "RPBE": 1.88, "optB86b-vdW": 2.1}}, "agreement": "r²SCAN, PBEsol, RPBE and optB86b-vdW put it from 1.88 to 2.18 eV, a spread of 14% of r²SCAN's value.", "in r²SCAN": {"guest's nearest atoms' distances, Å": {"Al": [2.45, 2.45, 2.45], "N": [2.58, 2.59, 2.59], "Ti": [3.02, 3.02, 3.02, 3.02, 3.03, 3.03]}, "guest's Bader charge, e": -1.68, "guest's Bader volume, Å³": 23.4, "guest's moment, μB": 0.0, "relaxation volume, Å³": 3.1, "those distances in the perfect crystal, Å": {"N": [2.08, 2.08, 2.08]}, "guest's distance from the site, Å": 0.63, "largest move of a host atom, Å": 0.11, "strain energy of the fixed cell, eV": 0.0, "atoms around the guest (x y z from it, Å)": "Al 1.57 0.91 -1.65; Al -0.01 -1.81 -1.65; Al -1.58 0.90 -1.65; N 1.55 -0.90 1.86; N -0.01 1.79 1.87; N -1.56 -0.90 1.86; Ti 2.95 -0.02 0.66; Ti 1.46 2.56 0.66; Ti 1.49 -2.55 0.66; Ti -1.46 2.56 0.66; Ti -1.50 -2.55 0.66; Ti -2.95 -0.02 0.66; Ti 1.45 0.84 2.93; Ti -0.01 -1.69 2.93; Ti -1.47 0.84 2.93"}}, "on the Al site": {"solution energy, eV": {"against pure Al": {"r²SCAN": 0.09, "PBEsol": -0.02, "RPBE": -0.02, "optB86b-vdW": 0.03}}, "agreement": "r²SCAN, PBEsol, RPBE and optB86b-vdW put it from -0.02 to 0.09 eV, a spread of 122% of r²SCAN's value, and differ on its sign.", "in r²SCAN": {"guest's nearest atoms' distances, Å": {"Ti": [2.85, 2.85, 2.85, 2.85, 2.85, 2.86], "Al": [2.89, 2.89, 2.89, 2.9, 2.9, 2.9]}, "guest's Bader charge, e": -1.9, "guest's Bader volume, Å³": 25.0, "guest's moment, μB": 0.0, "relaxation volume, Å³": 1.0, "those distances in the perfect crystal, Å": {"Ti": [2.82, 2.82, 2.82, 2.82, 2.82, 2.82], "Al": [2.98, 2.98, 2.98, 2.98, 2.98, 2.98]}, "guest's distance from the site, Å": 0.01, "largest move of a host atom, Å": 0.09, "strain energy of the fixed cell, eV": 0.0, "atoms around the guest (x y z from it, Å)": "Ti 1.49 -0.86 2.27; Ti -1.49 -0.86 2.27; Ti 0.00 1.72 2.27; Ti 1.49 -0.86 -2.28; Ti -1.49 -0.86 -2.28; Ti 0.00 1.72 -2.28; Al 2.89 0.01 0.00; Al 1.43 -2.51 0.00; Al 1.45 2.50 0.00; Al -1.46 2.50 0.00; Al -1.44 -2.51 0.00; Al -2.90 0.01 0.00"}}, "on the N site": {"solution energy, eV": {"against pure N": {"r²SCAN": 8.1, "PBEsol": 8.01, "RPBE": 7.0, "optB86b-vdW": 7.93}}, "agreement": "r²SCAN, PBEsol, RPBE and optB86b-vdW put it from 7.00 to 8.10 eV, a spread of 14% of r²SCAN's value.", "in r²SCAN": {"guest's nearest atoms' distances, Å": {"Ti": [2.23, 2.23, 2.23], "Al": [2.72, 2.72, 2.73]}, "guest's Bader charge, e": -2.19, "guest's Bader volume, Å³": 23.2, "guest's moment, μB": 0.0, "relaxation volume, Å³": 23.4, "those distances in the perfect crystal, Å": {"Ti": [2.08, 2.08, 2.08, 2.08, 2.08, 2.08]}, "guest's distance from the site, Å": 1.32, "largest move of a host atom, Å": 0.52, "strain energy of the fixed cell, eV": 0.17, "atoms around the guest (x y z from it, Å)": "Ti 1.93 1.11 0.07; Ti -1.93 1.11 0.07; Ti -0.01 -2.23 0.07; Al 0.00 1.73 -2.10; Al 1.50 -0.87 -2.10; Al -1.50 -0.87 -2.10; Ti 0.00 1.74 2.45; Ti 1.50 -0.87 2.45; Ti -1.52 -0.87 2.45; N 1.52 2.62 1.33; N 3.03 0.00 1.33; N 1.51 -2.63 1.33; N -1.53 2.62 1.33; N -1.52 -2.63 1.34; N -3.04 0.00 1.34; Ti 2.97 -1.72 0.17; Ti 0.00 3.44 0.17; Ti -2.98 -1.72 0.17"}}, "added, as an interstitial": {"solution energy, eV": {"r²SCAN": 0.73, "PBEsol": 0.77, "RPBE": 0.73, "optB86b-vdW": 0.75}, "agreement": "r²SCAN, PBEsol, RPBE and optB86b-vdW put it from 0.73 to 0.77 eV, a spread of 5% of r²SCAN's value.", "in r²SCAN": {"form": "The guest lies off the sites, 1.71 Å from the nearest.", "guest's nearest atoms' distances, Å": {"Al": [2.24, 2.24, 2.25], "Ti": [2.82, 2.82, 2.82, 2.82, 2.83, 2.83]}, "guest's Bader charge, e": -3.09, "guest's Bader volume, Å³": 26.9, "guest's moment, μB": 0.0, "relaxation volume, Å³": 14.7, "atoms around the guest (x y z from it, Å)": "Al -1.93 1.14 0.00; Al 0.03 -2.24 0.00; Al 1.95 1.13 0.00; Ti -1.49 -0.86 -2.24; Ti -1.49 -0.86 2.24; Ti 1.50 -0.86 -2.23; Ti 0.01 1.73 -2.23; Ti 1.50 -0.86 2.24; Ti 0.01 1.73 2.24; N 0.01 0.01 -3.39; N 0.01 0.01 3.40; Al -3.00 -1.73 0.00; Al 3.03 -1.74 0.00; Al 0.01 3.49 0.00", "strain energy of the fixed cell, eV": 0.07}}}, "run_times": ["r²SCAN relaxation of the perfect supercell, in our DFT code (128 atoms): 70 s on 16 vCPUs (AMD EPYC).", "r²SCAN single points at the full cutoff, on the fine mesh with a search for lower electronic states, and on the coarse mesh, in our DFT code (128 atoms): 373 s on 32 vCPUs (AMD EPYC).", "single points in PBEsol, RPBE, optB86b-vdW, in our DFT code (128 atoms): 147 s on 8 vCPUs (AMD EPYC).", "relaxations of a reference crystal or molecule in each functional, in our DFT code, 10 runs (1 to 8 atoms): 6 to 39 s each on 8 vCPUs (AMD EPYC, Intel Xeon).", "a search for single sites' forms with the learned potential PET-OMat-S 1.0, which only proposes structures, 3 runs (128 atoms): 86 to 142 s each on 4 vCPUs (AMD EPYC).", "r²SCAN relaxations of one site, in our DFT code, 3 runs (128 atoms): 114 to 127 s each on 8 vCPUs (AMD EPYC 9755).", "r²SCAN single points at the full cutoff, on the fine mesh with a search for lower electronic states, and on the coarse mesh, in our DFT code, 6 runs (128 to 129 atoms): 38 to 56 s each on one H100.", "single points in PBEsol, RPBE, optB86b-vdW, in our DFT code, 4 runs (128 to 129 atoms): 12 to 23 s each on one H100.", "a search for forms and paths with the learned potential PET-OMat-S 1.0, which only proposes structures (129 atoms): 2,106 s on 8 vCPUs (AMD EPYC).", "a stretch of the search for the lowest path, which is many r²SCAN relaxations and elastic bands, in our DFT code (129 atoms): 361 s on one H100."]}